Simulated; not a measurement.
{"formula": "Rb6Be8O11", "space_group": "P-1", "property": "orbital make-up of the electronic states", "method": {"name": "r²SCAN, with Löwdin's projections of the states", "program": "our DFT code", "known_error": "In our tests on 61 crystals, our DFT code and VASP agreed within 0.05 eV on a centre and 1 point on a share nine times in ten, but another choice of orbitals often changes a share by 10 to 60% of itself, and typically moves a centre by 0.1 eV, or by 0.3 for an early metal's d and 0.7 for a metal's p."}, "notes": ["Our DFT code projects the states on free atoms' orbitals, made orthogonal by Löwdin's method, and our own script averages over energy, so counts and shares are approximate.", "A shell's centre is the mean energy of the middle 80% of its filled states, over all its element's atoms, and its marks are the means around their 10% and 90% points. Its count includes its share of the bonds, so a formally empty shell has one too.", "What a shell has below the lowest energy that is counted, as in the 2s bands of N, O and F, is left out, so its count can be short.", "Energies are from the valence-band top, and states are counted down to −12 eV, or −17 for Rb 4p. A shell may have gaps between its marks, so its centre is a mean and needn't be a level. Weight in a distant band can pull a mark far out, and the centre too.", "The shares of the highest filled and the lowest empty state are means over any states that are degenerate with them. Those within 0.3 eV can differ, since a flatter band nearby can outweigh that state.", "These states are calculated without spin–orbit coupling, which would split Rb 4p.", "The remaining notes are on the crystal's structure and ground state.", "The gap in r²SCAN is typically 20 to 30% too narrow, by our tests."], "caution": "Some of these results are doubtful; see the notes after them.", "values": {"filled_shells": {"Rb 4p": {"electrons_per_atom": 5.9, "centre_eV": -9.89, "lower_mark_eV": -10.4, "upper_mark_eV": -9.4}, "O 2p": {"electrons_per_atom": 5.1, "centre_eV": -1.99, "lower_mark_eV": -4.2, "upper_mark_eV": -0.4}}, "shares_within_0.3_eV_of_the_valence_band_top_percent": {"O 2p": 94, "the rest": 6}, "shares_within_0.3_eV_of_the_conduction_band_bottom_percent": {"O 2p": 3, "the rest": 97}, "shares_of_the_highest_filled_state_percent": {"O 2p": 95, "the rest": 5}, "shares_of_the_lowest_empty_state_percent": {"O 2p": 1, "the rest": 99}}, "structure": {"cell": {"a": 6.038, "b": 7.129, "c": 8.925, "alpha": 100.11, "beta": 100.12, "gamma": 95.54}, "sites": [["Rb", "2i", 0.0212, 0.7764, 0.4193], ["Rb", "2i", 0.2383, 0.3729, 0.0242], ["Rb", "2i", 0.2568, 0.8096, 0.8049], ["Be", "2i", 0.1664, 0.968, 0.1439], ["Be", "2i", 0.4244, 0.1126, 0.4323], ["Be", "2i", 0.4875, 0.774, 0.2563], ["Be", "2i", 0.4679, 0.4782, 0.6019], ["O", "1a", 0, 0, 0], ["O", "2i", 0.199, 0.1003, 0.3043], ["O", "2i", 0.2945, 0.7873, 0.1236], ["O", "2i", 0.407, 0.0552, 0.6082], ["O", "2i", 0.4392, 0.6576, 0.5263], ["O", "2i", 0.4102, 0.4224, 0.746]], "relaxed_in": "r²SCAN", "starting_structure": "a guess, made by putting other elements into another crystal's structure, and relaxing or resizing it with learned potentials"}, "ground_state": {"method": "r²SCAN", "program": "our DFT code", "energy_above_hull_meV_per_atom": 23, "magnetic_order": "none"}, "notes_on_the_results": {"notes": ["The highest energy at which Rb 4p holds most of the states is −9.36 eV, and the next band begins 4.05 eV above that.", "The rest of the states lies in shells that aren't named, such as most elements' outer s, or in no orbital, as between the atoms. At the conduction-band bottom it is so large that the named shells are a poor description. Most metals' empty p shells aren't projected on, so their neighbours' counts and shares take in part of that weight."]}, "run_times": {"this_property": ["Our DFT code, r²SCAN single point with density of states (25 atoms, 60 k-points, 560-point k-mesh for the density of states): 68 s on 16 vCPUs (Intel Xeon)."]}}